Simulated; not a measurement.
{"material": "Fm-3m Au(111) on C2/c Bi₂Se₃O₁₀(110)", "family": "metals on semiconductors and insulators", "design": {"substrate": "Bi2Se3O10", "film": "Au", "fit": 1}, "method": "One abrupt interface between two stoichiometric slabs in vacuum, at 0 K, with the film strained to the substrate. Indices are on the axes of each space group's standard setting. Each crystal was relaxed beforehand in r²SCAN+rVV10 in VASP. The learned potential PET-MAD ranked its faces and endings, and with D3 chose the arrangement, and but for magnetic metals and some other magnets set the film's thinning and inner displacements and each slab's far face, which DFT holds as they are. r²SCAN+rVV10 in our DFT code (PAW, 480 eV, dipole correction) relaxed up to 6 Å on each side of the interface, and the same atoms of each slab alone, for up to three pairs of endings. The values are those of the pair with the highest work of separation less the cost of its two cuts, which is the potential's less what the bare slabs gain in DFT. Band edges are those of the unstrained bulk crystals in HSE06, plus any spin–orbit shift, lined up by the atoms' potentials in each slab's middle, and followed to the interface along any field there. The spin–orbit shifts of Bi₂Se₃O₁₀ are HSE06's own, on that build. They're how far the whole zone's edges move, against the mean potential, when the coupling is turned on.", "check_against_measurements": {"summary": "The barriers were compared with published measurements on 249 pairs, whatever face was measured and with a pair's two barriers related by its measured gap, and were 0.45 eV off for electrons and 0.53 for holes (root mean square), with the largest misses on wide gaps. Their differences between two substrates under one metal beat predicting none, though for electrons only narrowly without the gaps of over 5 eV, but those between two metals on one substrate didn't: they were 0.44 eV off against 0.38, though 70% of those measured at 0.2 eV or more had the right sign. The works were compared with those of 62 pairs, mostly from liquid drops on ceramics or glass and then raised by 28% (the median by which the solid metals' calculated surface energies exceed their liquids' measured surface tensions), and were 0.76 J/m² too high on average, most of all on nitrides, SiC and diamond, and their differences were worse than predicting none (1.04 against 0.54 J/m²). The dipole is unchecked. Where two metals' barriers were calculated to differ by 0.65 eV or more, the measured difference was typically a third of that, so a ranking of metals is the calculation's, and may not hold in real contacts. The 25 electron barriers that were calculated at 0.6 eV or less, with 1.5 eV or more for holes, were 0.5 eV too low on average. About a fifth of the library was added after this comparison: most of its magnets, ordered alloys and semimetals, every crystal of over 24 atoms, and those with Pr, Nd or a noble gas. Eleven electron barriers with those metals, seven of them Cr's, were then 0.77 eV off, or 0.43 without Cr on BN, which was 2.2 eV too low. Three more were stopped unfinished.", "properties": {"electron barrier": {"bar": "missed, with an error in a change of substrate of 0.63 eV, against a bar of 0.40 and 1.31 for predicting no change", "least_change_taken_as_resolved": "0.65 eV"}, "hole barrier": {"bar": "missed, with an error in a change of substrate of 0.80 eV, against a bar of 0.40 and 1.71 for predicting no change", "least_change_taken_as_resolved": "0.8 eV"}}, "failed": {"a barrier's change between two metals on one substrate": "an error of 0.44 eV, against a bar of 0.40 and 0.38 for predicting no change", "work of separation": "an error in a change of 1.04 J/m², against a bar of 0.45 and 0.54 for predicting no change"}}, "known_limit": "Against measurements of liquid metals on crystals with a gap, this method's works of separation did worse than predicting no change. They are those of ideal, clean faces, and can be many times the measured ones, above all on diamond, SiC and nitrides. Our DFT code often warns that a k-mesh, which is shifted off Γ, lacks the crystal's symmetry. For 107 bulk crystals with that warning, the HSE06 gaps were within 0.1 eV of VASP's. Its effect on the slabs is untested.", "warnings": ["Only those faces of Bi₂Se₃O₁₀ that have small cells were tried, so it may have one of lower energy.", "Nothing tests how far the two crystals would react in time, or whether this interface could be grown. Other faces, endings or oxygen contents can give very different values."], "caution": "Some of these results are doubtful; see the notes after them.", "substrate": {"formula": "Bi2Se3O10", "space_group": "C2/c", "lattice_lengths_A": [15.754, 7.417, 8.029], "face": "(110)", "cells_in_the_ending": 1, "outer_planes_before_relaxing": "O, O at 0.3 Å, Se at 0.6 Å, O at 1.0 Å (the cut goes through a plane of O₂, and leaves it partly filled, with O)", "on_the_relaxed_bare_face": "each element's outermost atom lies at a depth of 0.0 Å for O, 0.4 Å for Se and 1.9 Å for Bi", "hse06_gap_eV": 4.45, "r2scan_rvv10_gap_without_spin_orbit_coupling_eV": 3.95, "spin_orbit_coupling_included": true, "bare_ionisation_energy_eV": 7.98, "bare_electron_affinity_eV": 3.53}, "film": {"formula": "Au", "space_group": "Fm-3m", "lattice_lengths_A": [4.112, 4.112, 4.112], "face": "(111)", "cells_in_the_ending": 1, "outer_planes_before_relaxing": "Au, Au at 2.4 Å", "note": "The lattice lengths are the unstrained crystal's, and the bare levels the strained film's.", "bare_work_function_eV": 5.23}, "fit": "18 cells of Au(111) on 2 of Bi₂Se₃O₁₀(110), with [10-1] along [1-10], in 131.0 Å² and 270 atoms; the film is strained by +0.4% and −0.9% in the plane and +0.4% along its normal", "values": {"electron_barrier_eV": 1.47, "hole_barrier_eV": 2.98, "work_of_separation_J_per_m2": 0.38, "shortest_distance_across_A": 2.34, "interface_dipole_eV": 0.23}, "standard_errors": {}, "definitions": {"electron_barrier_eV": "The substrate's conduction edge less the Fermi level.", "hole_barrier_eV": "The Fermi level less the substrate's valence edge.", "work_of_separation_J_per_m2": "The energy to part the interface into two relaxed slabs, with the film still strained.", "shortest_distance_across_A": "The shortest distance between an atom of the substrate and one of the film.", "interface_dipole_eV": "How far joining raises the film's levels against the substrate's, from where a common vacuum level puts them."}, "search": ["the learned potential PET-MAD, with D3's dispersion, relaxed 32 placings, and has a work of separation of 0.37 J/m² for this one", "Bi₂Se₃O₁₀ ends, before relaxing and in one cell of its face, in O, O at 0.3 Å, Se at 0.6 Å, O at 1.0 Å (the cut goes through a plane of O₂, and leaves it partly filled, with O)"], "other_endings": [], "bonding": "shortest distance across 2.34 Å (Au–O, the film's atom first); contacts within 1.17 times their covalent radii and 0.7 Å of both atoms' shortest: Au–O 0.8 per nm² at 2.34 Å, Au–Bi 0.8 per nm² at 2.96 Å", "structure": {"cell_A": [[-3.039, 8.159, 0.0], [-13.018, -8.159, 0.0], [0.0, 0.0, 44.8]], "symbols": "O O Se O Bi Se O O O O Se O O O Bi Bi O O O Se O O O O Se Bi O Se O O O O Se O Bi Se O O O O Se O O O Bi Bi O O O Se O O O O Se Bi O Se O O O O Se O Bi Se O O O O Se O O O Bi Bi O O O Se O O O O Se Bi O Se O O O O Se O Bi Se O O O O Se O O O Bi Bi O O O Se O O O O Se Bi O Se O O O O Se O Bi Se O O O O Se O O O Bi Bi O O O Se O O O O Se Bi O Se O O O O Se O Bi Se O O O O Se O O O Bi Bi O O O Se O O O O Se Bi O Se O O Au Au Au Au Au Au Au Au Au Au Au Au Au Au Au Au Au Au Au Au Au Au Au Au Au Au Au Au Au Au Au Au Au Au Au Au Au Au Au Au Au Au Au Au Au Au Au Au Au Au Au Au Au Au Au Au Au Au Au Au Au Au Au Au Au Au Au Au Au Au Au Au Au Au Au Au Au Au Au Au Au Au Au Au Au Au Au Au Au Au", "substrate_atoms": 180, "positions_from_the_learned_potential_A": [[-1.88, 3.97, 6.6], [-7.41, 4.83, 7.22], [-5.93, -2.82, 7.02], [-4.75, 4.72, 7.88], [-3.01, 3.43, 8.48], [-5.07, 6.4, 8.03], [-3.49, 0.77, 8.37], [-3.56, 6.99, 8.46], [-6.11, -0.12, 8.37], [-6.4, -2.96, 8.76], [-4.95, 0.8, 9.1], [-0.91, 2.33, 9.16], [-5.36, 2.4, 9.1], [-5.97, 6.28, 9.52], [-6.91, 4.25, 9.67], [-7.16, -1.37, 10.19], [-3.29, 4.76, 10.48], [-0.87, 0.13, 10.84], [-5.0, 0.24, 10.66], [-1.03, 1.76, 10.71], [-5.05, -2.7, 11.26], [-7.87, 2.53, 11.53], [-5.62, 4.17, 11.58], [-2.55, 2.01, 11.29], [-4.02, 4.43, 12.02], [-3.19, -0.47, 12.1], [-4.12, 6.11, 12.54], [-8.06, 4.95, 12.94], [-6.81, -0.14, 12.95], [-6.68, -2.99, 13.25], [-4.39, 1.03, 13.26], [-4.26, -1.81, 13.57], [-6.05, 1.26, 13.58], [-1.96, 0.1, 13.98], [-2.93, 6.66, 14.39], [-2.03, 1.76, 14.56], [-3.68, 4.23, 14.91], [-8.4, 1.88, 14.93], [-6.42, 3.77, 15.14], [-5.97, 0.76, 15.27], [-5.05, 4.41, 15.82], [-6.11, -2.19, 15.86], [-5.13, 6.05, 16.01], [-2.79, 1.45, 16.07], [-3.91, -0.52, 16.32], [-7.16, 1.93, 16.8], [-0.25, -0.03, 17.05], [-8.97, 3.53, 17.11], [-4.96, 3.6, 17.26], [-6.02, -2.99, 17.3], [-5.1, 0.66, 17.85], [-4.65, -2.36, 17.98], [-2.67, -0.47, 18.19], [-2.4, 5.34, 18.22], [-1.01, -0.34, 18.56], [-3.15, 2.91, 18.73], [-1.08, 1.32, 19.15], [-5.02, 0.16, 19.54], [-6.81, 3.23, 19.55], [-6.68, 0.38, 19.86], [-4.39, 4.4, 19.87], [-4.26, 1.56, 20.17], [-6.05, 4.63, 20.18], [-1.96, 3.47, 20.58], [-7.93, 1.88, 20.97], [-1.99, 5.14, 21.12], [-3.68, 7.63, 21.62], [-5.47, -2.78, 21.59], [-3.36, -0.91, 21.88], [-6.04, 4.15, 21.86], [-1.97, -0.37, 22.58], [-6.14, 1.25, 22.59], [-2.04, 1.26, 22.85], [-2.83, 4.85, 22.62], [-3.94, 2.68, 22.81], [-7.22, 5.33, 23.39], [-8.43, 3.5, 23.76], [-6.11, -1.1, 24.02], [-4.87, 6.92, 23.98], [-5.98, 0.56, 24.09], [-5.29, 3.89, 24.22], [-4.44, 1.01, 24.49], [-2.72, 3.28, 24.66], [-7.11, 1.02, 25.17], [-9.24, 3.28, 25.25], [-2.85, 5.73, 24.78], [-6.47, -3.24, 25.75], [-5.4, 3.63, 25.95], [-6.86, 4.42, 26.18], [-4.29, 4.88, 26.43], [-6.87, -4.19, 6.6], [-12.4, -3.33, 7.22], [-13.96, -2.82, 7.02], [-9.74, -3.44, 7.88], [-8.0, -4.72, 8.48], [-10.06, -1.76, 8.03], [-11.52, 0.77, 8.37], [-8.55, -1.16, 8.46], [-14.14, -0.12, 8.37], [-14.42, -2.96, 8.76], [-12.98, 0.8, 9.1], [-8.94, 2.33, 9.16], [-10.35, -5.76, 9.1], [-10.96, -1.88, 9.52], [-11.9, -3.91, 9.67], [-15.19, -1.37, 10.19], [-8.28, -3.4, 10.48], [-8.9, 0.13, 10.84], [-13.03, 0.24, 10.66], [-9.06, 1.76, 10.71], [-13.07, -2.7, 11.26], [-12.86, -5.63, 11.53], [-10.61, -3.99, 11.58], [-10.58, 2.01, 11.29], [-9.01, -3.73, 12.02], [-11.22, -0.47, 12.1], [-9.11, -2.05, 12.54], [-13.05, -3.21, 12.94], [-14.83, -0.14, 12.95], [-14.71, -2.99, 13.25], [-12.42, 1.03, 13.26], [-12.29, -1.81, 13.57], [-11.03, -6.9, 13.58], [-9.98, 0.1, 13.98], [-7.92, -1.5, 14.39], [-10.06, 1.76, 14.56], [-8.67, -3.93, 14.91], [-13.39, -6.27, 14.93], [-11.4, -4.39, 15.14], [-14.0, 0.76, 15.27], [-10.04, -3.75, 15.82], [-14.14, -2.19, 15.86], [-10.12, -2.11, 16.01], [-10.82, 1.45, 16.07], [-11.94, -0.52, 16.32], [-12.15, -6.23, 16.8], [-8.28, -0.03, 17.05], [-13.96, -4.63, 17.11], [-9.95, -4.55, 17.26], [-14.05, -2.99, 17.3], [-13.13, 0.66, 17.85], [-12.68, -2.36, 17.98], [-10.7, -0.47, 18.19], [-7.39, -2.82, 18.22], [-9.04, -0.34, 18.56], [-11.18, 2.91, 18.73], [-9.11, 1.32, 19.15], [-13.05, 0.16, 19.54], [-11.8, -4.93, 19.55], [-14.71, 0.38, 19.86], [-9.38, -3.75, 19.87], [-12.29, 1.56, 20.17], [-11.03, -3.53, 20.18], [-9.98, 3.47, 20.58], [-12.87, -6.31, 21.0], [-7.1, -3.03, 21.18], [-8.53, -0.57, 21.62], [-13.38, -2.9, 21.55], [-11.2, -1.1, 21.97], [-10.98, -4.08, 21.85], [-9.84, -0.41, 22.6], [-14.18, 1.15, 22.56], [-10.0, 1.22, 22.74], [-7.87, -3.39, 22.65], [-8.86, -5.43, 22.82], [-12.07, -2.93, 23.41], [-13.25, -4.86, 23.62], [-13.98, -1.31, 23.69], [-9.63, -1.14, 24.09], [-14.07, 0.34, 24.01], [-10.29, -4.43, 24.26], [-12.64, 0.86, 24.64], [-10.81, 2.89, 24.76], [-12.35, -7.69, 24.97], [-14.05, -5.06, 25.11], [-7.94, -1.62, 25.66], [-13.98, -3.42, 25.64], [-10.02, -4.64, 25.95], [-11.63, -4.64, 26.42], [-9.61, -2.96, 26.28], [-13.85, -1.05, 38.2], [-15.4, -1.65, 35.76], [-15.13, 0.0, 33.38], [-13.85, -1.06, 31.02], [-15.4, -1.62, 28.56], [-11.0, -1.5, 38.2], [-12.56, -2.1, 35.76], [-12.29, -0.45, 33.38], [-10.99, -1.51, 30.99], [-12.6, -2.11, 28.6], [-11.82, -6.49, 38.2], [-13.38, -7.09, 35.76], [-13.1, -5.43, 33.38], [-11.82, -6.51, 30.98], [-0.4, 1.02, 28.53], [-12.02, 1.22, 38.2], [-13.57, 0.62, 35.76], [-10.26, -5.89, 33.38], [-12.01, 1.19, 31.0], [-13.57, 0.56, 28.54], [-9.17, 0.77, 38.2], [-10.73, 0.16, 35.76], [-10.45, 1.82, 33.38], [-9.15, 0.73, 30.97], [-10.73, 0.13, 28.52], [-12.83, -3.77, 38.2], [-14.39, -4.37, 35.76], [-14.12, -2.71, 33.38], [-12.83, -3.78, 31.01], [-14.42, -4.4, 28.61], [-9.99, -4.22, 38.2], [-11.55, -4.82, 35.76], [-11.27, -3.17, 33.38], [-9.98, -4.25, 30.99], [-11.61, -4.9, 28.68], [-10.18, 3.49, 38.2], [-8.7, -5.28, 35.76], [-8.43, -3.62, 33.38], [-10.17, 3.46, 31.0], [-8.67, -5.36, 28.62], [-7.34, 3.03, 38.2], [-8.9, 2.43, 35.76], [-8.62, 4.08, 33.38], [-7.34, 3.01, 30.97], [-8.89, 2.35, 28.55], [-4.49, 2.58, 38.2], [-6.05, 1.98, 35.76], [-5.78, 3.63, 33.38], [-4.49, 2.56, 30.99], [-6.06, 1.91, 28.58], [-8.16, -1.95, 38.2], [-9.71, -2.56, 35.76], [-9.44, -0.9, 33.38], [-8.14, -1.96, 30.98], [-9.75, -2.55, 28.68], [-5.31, -2.41, 38.2], [-6.87, -3.01, 35.76], [-6.6, -1.36, 33.38], [-5.31, -2.42, 30.97], [-6.89, -3.05, 28.6], [-5.51, 5.3, 38.2], [-7.06, 4.69, 35.76], [-3.75, -1.81, 33.38], [-5.53, 5.3, 31.0], [-7.1, 4.69, 28.59], [-2.66, 4.85, 38.2], [-4.22, 4.24, 35.76], [-3.94, 5.9, 33.38], [-2.65, 4.85, 31.03], [-4.18, 4.24, 28.73], [-6.33, 0.31, 38.2], [-7.88, -0.29, 35.76], [-7.61, 1.36, 33.38], [-6.34, 0.28, 30.99], [-7.87, -0.33, 28.37], [-3.48, -0.14, 38.2], [-5.04, -0.74, 35.76], [-4.76, 0.91, 33.38], [-3.5, -0.15, 31.0], [-5.04, -0.75, 28.54], [-3.67, 7.57, 38.2], [-2.19, -1.2, 35.76], [-1.92, 0.46, 33.38], [-3.68, 7.55, 31.0], [-2.21, -1.18, 28.57], [-1.65, 2.13, 38.2], [-3.21, 1.52, 35.76], [-2.93, 3.18, 33.38], [-1.65, 2.11, 30.99], [-3.21, 1.49, 28.54]], "relaxed_positions_A": [[-1.88, 3.97, 6.6], [-7.41, 4.83, 7.22], [-5.93, -2.82, 7.02], [-4.75, 4.72, 7.88], [-3.01, 3.43, 8.48], [-5.07, 6.4, 8.03], [-3.49, 0.77, 8.37], [-3.56, 6.99, 8.46], [-6.11, -0.12, 8.37], [-6.4, -2.96, 8.76], [-4.95, 0.8, 9.1], [-0.91, 2.33, 9.16], [-5.36, 2.4, 9.1], [-5.97, 6.28, 9.52], [-6.91, 4.25, 9.67], [-7.16, -1.37, 10.19], [-3.29, 4.76, 10.48], [-0.87, 0.13, 10.84], [-5.0, 0.24, 10.66], [-1.03, 1.76, 10.71], [-5.05, -2.7, 11.26], [-7.87, 2.53, 11.53], [-5.62, 4.17, 11.58], [-2.55, 2.01, 11.29], [-4.02, 4.43, 12.02], [-3.19, -0.47, 12.1], [-4.12, 6.11, 12.54], [-8.06, 4.95, 12.94], [-6.81, -0.14, 12.95], [-6.68, -2.99, 13.25], [-4.39, 1.03, 13.26], [-4.26, -1.81, 13.57], [-6.05, 1.26, 13.58], [-1.96, 0.1, 13.98], [-2.93, 6.66, 14.39], [-2.03, 1.76, 14.56], [-3.68, 4.23, 14.91], [-8.4, 1.88, 14.93], [-6.42, 3.77, 15.14], [-5.97, 0.76, 15.27], [-5.05, 4.41, 15.82], [-6.11, -2.19, 15.86], [-5.13, 6.05, 16.01], [-2.79, 1.45, 16.07], [-3.91, -0.52, 16.32], [-7.16, 1.93, 16.8], [-0.25, -0.03, 17.05], [-8.97, 3.53, 17.11], [-4.96, 3.6, 17.26], [-6.02, -2.99, 17.3], [-5.1, 0.66, 17.85], [-4.65, -2.36, 17.98], [-2.67, -0.47, 18.19], [-2.4, 5.34, 18.22], [-1.01, -0.34, 18.56], [-3.15, 2.91, 18.73], [-1.08, 1.32, 19.15], [-5.02, 0.16, 19.54], [-6.81, 3.23, 19.55], [-6.68, 0.38, 19.86], [-4.39, 4.4, 19.87], [-4.26, 1.56, 20.17], [-6.05, 4.63, 20.18], [-1.96, 3.47, 20.58], [-7.92, 1.87, 21.0], [-1.98, 5.15, 21.12], [-3.65, 7.64, 21.59], [-5.45, -2.79, 21.58], [-3.32, -0.93, 21.85], [-6.04, 4.13, 21.85], [-1.95, -0.39, 22.55], [-6.11, 1.25, 22.57], [-2.01, 1.25, 22.84], [-2.82, 4.88, 22.61], [-3.92, 2.7, 22.83], [-7.21, 5.29, 23.43], [-8.41, 3.46, 23.71], [-6.03, -1.1, 23.99], [-4.83, 6.89, 23.94], [-5.95, 0.55, 24.07], [-5.26, 3.89, 24.18], [-4.42, 1.05, 24.48], [-2.7, 3.27, 24.68], [-7.1, 1.0, 25.13], [-9.2, 3.26, 25.23], [-2.83, 5.75, 24.82], [-6.44, -3.24, 25.65], [-5.39, 3.66, 25.92], [-6.87, 4.42, 26.07], [-4.3, 4.92, 26.37], [-6.87, -4.19, 6.6], [-12.4, -3.33, 7.22], [-13.96, -2.82, 7.02], [-9.74, -3.44, 7.88], [-8.0, -4.72, 8.48], [-10.06, -1.76, 8.03], [-11.52, 0.77, 8.37], [-8.55, -1.16, 8.46], [-14.14, -0.12, 8.37], [-14.42, -2.96, 8.76], [-12.98, 0.8, 9.1], [-8.94, 2.33, 9.16], [-10.35, -5.76, 9.1], [-10.96, -1.88, 9.52], [-11.9, -3.91, 9.67], [-15.19, -1.37, 10.19], [-8.28, -3.4, 10.48], [-8.9, 0.13, 10.84], [-13.03, 0.24, 10.66], [-9.06, 1.76, 10.71], [-13.07, -2.7, 11.26], [-12.86, -5.63, 11.53], [-10.61, -3.99, 11.58], [-10.58, 2.01, 11.29], [-9.01, -3.73, 12.02], [-11.22, -0.47, 12.1], [-9.11, -2.05, 12.54], [-13.05, -3.21, 12.94], [-14.83, -0.14, 12.95], [-14.71, -2.99, 13.25], [-12.42, 1.03, 13.26], [-12.29, -1.81, 13.57], [-11.03, -6.9, 13.58], [-9.98, 0.1, 13.98], [-7.92, -1.5, 14.39], [-10.06, 1.76, 14.56], [-8.67, -3.93, 14.91], [-13.39, -6.27, 14.93], [-11.4, -4.39, 15.14], [-14.0, 0.76, 15.27], [-10.04, -3.75, 15.82], [-14.14, -2.19, 15.86], [-10.12, -2.11, 16.01], [-10.82, 1.45, 16.07], [-11.94, -0.52, 16.32], [-12.15, -6.23, 16.8], [-8.28, -0.03, 17.05], [-13.96, -4.63, 17.11], [-9.95, -4.55, 17.26], [-14.05, -2.99, 17.3], [-13.13, 0.66, 17.85], [-12.68, -2.36, 17.98], [-10.7, -0.47, 18.19], [-7.39, -2.82, 18.22], [-9.04, -0.34, 18.56], [-11.18, 2.91, 18.73], [-9.11, 1.32, 19.15], [-13.05, 0.16, 19.54], [-11.8, -4.93, 19.55], [-14.71, 0.38, 19.86], [-9.38, -3.75, 19.87], [-12.29, 1.56, 20.17], [-11.03, -3.53, 20.18], [-9.98, 3.47, 20.58], [-12.87, -6.31, 21.03], [-7.08, -3.02, 21.18], [-8.49, -0.56, 21.64], [-13.38, -2.89, 21.54], [-11.16, -1.14, 21.93], [-10.99, -4.09, 21.84], [-9.82, -0.42, 22.59], [-14.16, 1.15, 22.52], [-10.01, 1.22, 22.64], [-7.86, -3.38, 22.64], [-8.84, -5.42, 22.84], [-12.06, -2.95, 23.42], [-13.21, -4.89, 23.6], [-13.94, -1.27, 23.7], [-9.66, -1.09, 24.09], [-14.06, 0.37, 23.99], [-10.24, -4.38, 24.23], [-12.66, 0.93, 24.61], [-10.76, 2.8, 24.76], [-12.36, -7.67, 24.91], [-14.01, -5.05, 25.1], [-7.92, -1.63, 25.74], [-13.9, -3.41, 25.57], [-10.0, -4.62, 25.94], [-11.61, -4.66, 26.36], [-9.62, -2.94, 26.26], [-13.87, -1.04, 38.17], [-15.43, -1.64, 35.73], [-15.15, 0.01, 33.35], [-13.87, -1.07, 31.0], [-15.42, -1.65, 28.57], [-11.02, -1.49, 38.17], [-12.58, -2.1, 35.73], [-12.31, -0.44, 33.35], [-11.02, -1.52, 30.99], [-12.62, -2.12, 28.6], [-11.84, -6.48, 38.17], [-13.4, -7.08, 35.73], [-13.13, -5.43, 33.35], [-11.85, -6.53, 30.98], [-0.42, 1.0, 28.56], [-12.04, 1.23, 38.17], [-13.59, 0.62, 35.73], [-10.28, -5.88, 33.35], [-12.03, 1.17, 30.99], [-13.58, 0.55, 28.57], [-9.19, 0.78, 38.17], [-10.75, 0.17, 35.73], [-10.48, 1.83, 33.35], [-9.18, 0.72, 30.96], [-10.74, 0.11, 28.53], [-12.86, -3.76, 38.17], [-14.41, -4.36, 35.73], [-14.14, -2.71, 33.35], [-12.85, -3.78, 30.99], [-14.44, -4.42, 28.63], [-10.01, -4.21, 38.17], [-11.57, -4.82, 35.73], [-11.29, -3.16, 33.35], [-10.0, -4.26, 30.99], [-11.63, -4.92, 28.68], [-10.21, 3.49, 38.17], [-8.72, -5.27, 35.73], [-8.45, -3.61, 33.35], [-10.19, 3.45, 30.99], [-8.69, -5.38, 28.64], [-7.36, 3.04, 38.17], [-8.92, 2.44, 35.73], [-8.64, 4.09, 33.35], [-7.36, 3.0, 30.97], [-8.91, 2.33, 28.58], [-4.52, 2.59, 38.17], [-6.07, 1.98, 35.73], [-5.8, 3.64, 33.35], [-4.52, 2.54, 30.99], [-6.08, 1.89, 28.6], [-8.18, -1.94, 38.17], [-9.74, -2.55, 35.73], [-9.46, -0.89, 33.35], [-8.17, -1.97, 30.99], [-9.77, -2.58, 28.7], [-5.33, -2.4, 38.17], [-6.89, -3.0, 35.73], [-6.62, -1.35, 33.35], [-5.33, -2.43, 30.97], [-6.91, -3.09, 28.61], [-5.53, 5.31, 38.17], [-7.09, 4.7, 35.73], [-3.77, -1.8, 33.35], [-5.55, 5.29, 30.99], [-7.12, 4.66, 28.61], [-2.68, 4.85, 38.17], [-4.24, 4.25, 35.73], [-3.97, 5.91, 33.35], [-2.67, 4.84, 31.01], [-4.21, 4.21, 28.74], [-6.35, 0.32, 38.17], [-7.9, -0.28, 35.73], [-7.63, 1.37, 33.35], [-6.37, 0.27, 30.98], [-7.89, -0.37, 28.42], [-3.5, -0.13, 38.17], [-5.06, -0.74, 35.73], [-4.79, 0.92, 33.35], [-3.52, -0.16, 30.98], [-5.06, -0.78, 28.54], [-3.7, 7.57, 38.17], [-2.21, -1.19, 35.73], [-1.94, 0.47, 33.35], [-3.7, 7.54, 30.99], [-2.23, -1.2, 28.61], [-1.67, 2.13, 38.17], [-3.23, 1.53, 35.73], [-2.95, 3.19, 33.35], [-1.68, 2.09, 30.98], [-3.24, 1.47, 28.56]], "largest_force_eV_per_A": 0.126}, "notes_on_the_results": {"warnings": ["Bi₂Se₃O₁₀'s bare levels, and so the dipole, are those of its partly filled plane, and may be far from a real surface's. So may the line-up, where the crystals hardly bond.", "The comparison with measurements had no search of the whole zone, and took every spin–orbit shift from r²SCAN, so it doesn't test how the edges of Bi₂Se₃O₁₀ are found here."]}, "run_times": ["structure search with the learned potential PET-MAD and D3 (270 atoms): 1,216 s on 16 vCPUs (AMD EPYC).", "r²SCAN+rVV10 potentials and edges of a bulk crystal in our DFT code (30 atoms): 12 s on 16 vCPUs (AMD EPYC).", "HSE06 band edges of a bulk crystal in our DFT code (30 atoms): 10 s on 60 vCPUs (AMD EPYC).", "r²SCAN+rVV10 relaxation of a slab in our DFT code, 3 runs (90 to 270 atoms): 160 to 2,403 s each on 16 vCPUs (AMD EPYC).", "r²SCAN+rVV10 single point of a slab in our DFT code (270 atoms): 1,206 s on 60 vCPUs (Intel Xeon).", "r²SCAN+rVV10 single point of a slab in our DFT code, 2 runs (90 to 180 atoms): 152 to 281 s each on 16 vCPUs (AMD EPYC).", "HSE06 band edges of Bi₂Se₃O₁₀, at listed points and over the zone, in our DFT code (30 atoms): 31 s on 16 vCPUs (Intel Xeon).", "HSE06 band edges of Bi₂Se₃O₁₀ over the zone, without and with spin–orbit coupling, each started from r²SCAN, in our DFT code (30 atoms): 659 s on 16 vCPUs (Intel Xeon)."]}